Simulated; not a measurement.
{"formula": "La2Ni4AuSi3", "space_group": "P-4m2", "property": "orbital make-up of the electronic states", "method": {"name": "r²SCAN, with Löwdin's projections of the states", "program": "our DFT code", "known_error": "In our tests on 61 crystals, our DFT code and VASP agreed within 0.05 eV on a centre and 1 point on a share nine times in ten, but another choice of orbitals often changes a share by 10 to 60% of itself, and typically moves a centre by 0.1 eV, or by 0.3 for an early metal's d and 0.7 for a metal's p."}, "notes": ["Our DFT code projects the states on free atoms' orbitals, made orthogonal by Löwdin's method, and our own script averages over energy, so counts and shares are approximate.", "A shell's centre is the mean energy of the middle 80% of its filled states, over all its element's atoms, and its marks are the means around their 10% and 90% points. Its count includes its share of the bonds, so a formally empty shell has one too.", "Energies are from the Fermi level, and states are counted down to −12 eV, or −17 for La 5d and Si 3p. A shell may have gaps between its marks, so its centre is a mean and needn't be a level. Weight in a distant band can pull a mark far out, and the centre too.", "Densities of states are of both spins, and are converged to about 5%, except beside narrow peaks and in dips. Those at the Fermi level are averaged over about 0.1 eV, so beside a steep edge they take in its tail.", "The rest of the states lies in shells that aren't named, such as most elements' outer s, or in no orbital, as between the atoms. Most metals' empty p shells aren't projected on, so their neighbours' counts and shares take in part of that weight.", "The d shell of La is wide enough to take in part of the neighbours' states, so its weight in the filled states and at the Fermi level can be too high.", "The f shell of La is empty in the free atom, so its count is mixed in from other states, and its weight in the filled states and at the Fermi level depends much on the projection.", "These states are calculated without spin–orbit coupling, which would split Au 5d."], "structure": {"cell": {"a": 4.151, "c": 9.713}, "sites": [["La", "2g", 0, 0.5, 0.2469], ["Ni", "1a", 0, 0, 0], ["Ni", "1b", 0.5, 0.5, 0], ["Ni", "2g", 0, 0.5, 0.645], ["Au", "1c", 0.5, 0.5, 0.5], ["Si", "1d", 0, 0, 0.5], ["Si", "2g", 0, 0.5, 0.8845]], "relaxed_in": "r²SCAN", "starting_structure": "a guess, made by putting other elements into a known structure and scaling its cell"}, "values": {"filled_shells": {"La 5d": {"electrons_per_atom": 2.3, "centre_eV": -2.93, "lower_mark_eV": -7.6, "upper_mark_eV": -0.4}, "La 4f": {"electrons_per_atom": 0.2, "centre_eV": -2.0, "lower_mark_eV": -5.3, "upper_mark_eV": -0.3}, "Ni 3d": {"electrons_per_atom": 8.9, "centre_eV": -1.96, "lower_mark_eV": -3.5, "upper_mark_eV": -0.9}, "Au 5d": {"electrons_per_atom": 9.6, "centre_eV": -5.24, "lower_mark_eV": -6.0, "upper_mark_eV": -2.7}, "Si 3p": {"electrons_per_atom": 3.1, "centre_eV": -3.2, "lower_mark_eV": -6.3, "upper_mark_eV": -0.6}}, "states_at_the_fermi_level_per_eV_per_atom": 0.69, "mean_states_per_eV_per_atom_in_ranges_from_the_fermi_level": {"−1.5 to 0 eV": 0.96, "−0.3 to 0 eV": 0.68, "0 to 0.3 eV": 0.59, "0 to 1.5 eV": 0.48}, "shares_at_the_fermi_level_percent": {"Ni 3d": 39, "Si 3p": 24, "La 5d": 21, "Au 5d": 3, "La 4f": 2, "the rest": 11}, "states_at_the_fermi_level_per_eV_per_atom_of_its_element": {"La 5d": 0.72, "La 4f": 0.084, "Ni 3d": 0.68, "Au 5d": 0.18, "Si 3p": 0.56}}, "ground_state": {"method": "r²SCAN", "program": "our DFT code", "energy_above_hull_meV_per_atom": 114, "magnetic_order": "none"}, "notes_on_the_results": {"notes": ["Within 1.5 eV of the Fermi level the density of states, per eV and atom and averaged over about 0.1 eV, is highest (2.42) at the lower end of that range. Within 1.5 eV of the Fermi level it is lowest (0.37) at the upper end of that range."]}, "run_times": {"this_property": ["Our DFT code, r²SCAN single point with density of states (10 atoms, 324 k-points, 1,792-point k-mesh for the density of states): 22 s on 16 vCPUs (AMD EPYC)."]}}